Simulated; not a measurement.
{"formula": "Ba3Zn5Sc2O11", "space_group": "F-43m", "property": "elastic stiffness", "method": {"name": "r²SCAN, from the stresses under strains of about 1% with the atoms relaxed, at 0 K", "program": "dft", "known_error": "In our tests of r²SCAN on semiconductors and insulators without moments, the bulk modulus was typically 6% from the measured one (167 crystals), and the shear modulus 4%, mostly too high (57)."}, "notes": ["The constants are the independent ones, in Voigt's notation.", "The first three moduli are a polycrystal's, as Hill's means of Reuss's and Voigt's bounds, and they give the sound speeds and the Debye temperature. The hydrostatic bulk modulus is a single crystal's, in the limit of zero pressure. The minimum conductivity is Cahill's estimate of what vibrations alone would carry in the same solid fully disordered, at high temperature, and isn't the crystal's.", "An elastically stable crystal can still have unstable vibrations.", "The remaining notes are on the crystal's structure and ground state.", "The gap in r²SCAN is typically 20 to 30% too narrow, by our tests."], "values": {"bulk_modulus_GPa": 114, "shear_modulus_GPa": 51.1, "young_modulus_GPa": 133, "poisson_ratio": 0.31, "elastically_stable": true, "elastic_constants_GPa": {"C11": 164, "C12": 89.3, "C44": 62.8}, "density_g_per_cm3": 5.72, "hydrostatic_bulk_modulus_GPa": 114, "bulk_modulus_bounds_GPa": [114, 114], "shear_modulus_bounds_GPa": [49.5, 52.7], "universal_anisotropy_index": 0.32, "bulk_over_shear_modulus": 2.24, "young_moduli_along_x_y_z_GPa": [102, 102, 102], "linear_compressibilities_along_x_y_z_per_TPa": [2.91, 2.91, 2.91], "longitudinal_sound_speed_km_per_s": 5.65, "transverse_sound_speed_km_per_s": 2.99, "mean_sound_speed_km_per_s": 3.34, "debye_temperature_K": 414, "minimum_lattice_thermal_conductivity_W_per_m_K": 1.1}, "structure": {"cell": {"a": 13.262}, "sites": [["Ba", "24f", 0.2065, 0, 0], ["Zn", "16e", 0.4163, 0.4163, 0.4163], ["Zn", "24g", 0.0804, 0.25, 0.25], ["Sc", "16e", 0.6662, 0.6662, 0.6662], ["O", "4a", 0, 0, 0], ["O", "4b", 0.5, 0.5, 0.5], ["O", "16e", 0.1578, 0.1578, 0.1578], ["O", "16e", 0.8272, 0.8272, 0.8272], ["O", "48h", 0.1656, 0.1656, 0.5055]], "relaxed_in": "r²SCAN", "starting_structure": "a guess, made by putting other elements into another crystal's structure, and relaxing or resizing it with learned potentials"}, "ground_state": {"method": "r²SCAN", "program": "dft", "energy_above_hull_meV_per_atom": 0, "magnetic_order": "none"}, "run_times": {"this_property": ["r²SCAN relaxation in a fixed cell for the elastic constants, 3 runs (42 atoms, 3×3×3 k-mesh): from 15 s (2 steps) to 40 s (5 steps) on 16 vCPUs (AMD EPYC), summing to 90 s."]}}